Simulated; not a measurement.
{"property": "nucleation of a metal on a surface: a small cluster, flat against heaped", "metal": "Pt", "atoms": 4, "substrate": "bare wurtzite ZnO(10-10)", "series": ["Pt clusters on bare wurtzite ZnO(10-10), by the number of atoms", "Clusters of 4 atoms on bare wurtzite ZnO(10-10), by the metal", "Clusters of 4 Pt atoms, by the substrate"], "slab": "The slab was cut from the bulk crystal, with 4 bilayers, of which the lowest 2 are held. Its back is bare and relaxed. Its cell has 128 atoms.", "method": "Plane-wave PAW DFT, with a dipole correction, a 2×2 k-mesh shifted off Γ and 0.03 eV of Gaussian smearing, from which the energies are extrapolated to none. r²SCAN+rVV10 (cutoff 570 eV) chose the structures. PBEsol (510 eV) and rev-vdW-DF2 (510 eV) relaxed those again wherever they give a value, with no wider search. All are on r²SCAN+rVV10's lattice. HSE06+D3(BJ) (510 eV) gives single points on r²SCAN+rVV10's structures. In the DFT code each final energy had a search for lower electronic states with collinear spins, which doesn't try every magnetic order. There is no spin–orbit, zero-point or thermal term, and no vibrations were calculated. The free atom is in each method's lowest state, which needn't be the real atom's.", "search": "The learned potentials PET-MAD-S v1.6.0 and PET-OMat-S v1.0.0 (with D3) and a third one relaxed 450 random, grown and altered starts, and any that split or came within 4.3 Å of its periodic image was dropped. r²SCAN+rVV10 at 450 eV on a 1×1 k-mesh shifted off Γ began to relax 25 of their low structures, and went on with 7, of which 4 had the full settings. A potential also chose some of the relaxations' steps, but every structure here ends on DFT's own forces (at most 0.06 eV/Å, or 0.08 in the other relaxed methods).", "definitions": "A cluster is heaped if an atom sits on top of others, or stands over 1.2 Å above one and clearly further from the slab, so an upright one counts. Any other is called flat, and can be tilted, puckered or even three-dimensional. Either may be a saddle. One under which a bond of the slab has parted counts apart, as reacted. Reactions, alloying and defects weren't searched for. But for their difference, the energies are of the lower of flat and heaped, and a positive binding is a gain.", "known_errors": "This method missed our own marks against measurements. In r²SCAN+rVV10, dimers' binding on metals had a median error of 47% (0.09 eV; always guessing the measured median gives 34%), too strong in 6 of 14, with the right sign in 10 of 11 changes over 0.1 eV. Lone atoms' binding, nearly all on metals, had a median error of 26% (0.53 eV; always guessing the measured median gives 15%), too strong in 21 of 26, with the right sign in 48 of 62 changes over 0.1 eV. Whether the flat cluster of six is the lower gave the observed wetting in 50 of 59 pairs, and wrongly said 'wets' in 9 and 'does not wet' in 0, while guessing that metals alone are wetted gets 50. No nitride, silica or passivated face was among these. A search of twice the effort from another seed, on 25 random pairs of this sort, ended over 0.1 eV lower for 8 of 129 structures and as much higher for 1 (by at most 1.2 eV, or 11% of that one's binding against free atoms). It found 6 forms that the first hadn't, and missed 3. With a denser mesh (and a metal one layer thicker) or a wider sheet, the binding per atom of 12 clusters of four against free atoms moved by at most 0.09 eV (2%). Heaped less flat moved by at most 0.11 eV (10% of its mean size), but for one case whose new search missed the lowest heap, by 2.0 eV.", "doubts": ["Some of these results are doubtful; see the notes after them."], "note": "Its flat form's atoms differ in height by 1.1 Å, so that form isn't a level layer.", "energies_eV": {"heaped less flat, for the whole cluster (positive if flat is lower)": {"r²SCAN+rVV10": -0.14, "PBEsol": -0.03, "rev-vdW-DF2": 0.05, "HSE06+D3(BJ)": -0.21}, "binding per atom, against lone adatoms": {"r²SCAN+rVV10": 1.24, "PBEsol": 1.35, "rev-vdW-DF2": 1.17, "HSE06+D3(BJ)": 1.11}, "binding of the last atom, against a lone adatom": {"r²SCAN+rVV10": 1.73, "PBEsol": 1.77, "rev-vdW-DF2": 1.58}, "energy per atom over the bulk metal": {"r²SCAN+rVV10": 1.78, "PBEsol": 1.9, "rev-vdW-DF2": 1.71}, "binding per atom, against free atoms": {"r²SCAN+rVV10": 4.33, "PBEsol": 4.51, "rev-vdW-DF2": 4.19, "HSE06+D3(BJ)": 3.88}, "binding against two clusters, of 2 and 2 atoms": {"r²SCAN+rVV10": 2.49, "PBEsol": 2.98, "rev-vdW-DF2": 2.61, "HSE06+D3(BJ)": 2.42}}, "agreement_on_the_sign": {"heaped less flat, for the whole cluster (positive if flat is lower)": "too close to tell, as a value is within 0.05 eV of zero", "binding per atom, against lone adatoms": "all 4 methods agree"}, "reacted_over_the_lowest_intact_in_r²SCAN+rVV10_eV": -0.21, "structures_in_r²SCAN+rVV10": {"surface_cell_ang": [[12.9, 0.0], [0.0, 10.39]], "flat": {"shape": "planar", "raised_atoms": 0, "distances_between_neighbours_ang": [2.47, 2.49, 2.5, 2.51], "each_atom's_nearest_in_the_slab_ang": ["O 2.08", "Zn 2.62", "O 2.10", "O 1.98"], "heights_over_the_clean_slab's_highest_atom_but_H_ang": [1.4, 2.47, 1.53, 1.52], "largest_move_of_a_slab_atom_but_H_ang": 0.54, "bader_charge_e": -0.13, "atoms'_Hirshfeld_moments_muB": [0.0, 0.0, 0.0, 0.0], "moment_of_the_cell_muB": 0.0, "highest_filled_and_lowest_empty_level_on_the_mesh_from_the_vacuum_eV": [-5.24, -4.54], "binding_within_the_cluster_lifted_off_and_frozen_eV": 10.29, "binding_of_that_frozen_cluster_to_the_slab_eV": 6.9, "distance_to_its_periodic_image_ang": 8.0, "atoms_from_its_middle_ang": ["Pt 0.28 -0.51 -0.33", "Pt -0.83 1.45 0.74", "Pt -2.20 -0.43 -0.20", "Pt 2.75 -0.52 -0.21"], "nearest_slab_atoms_ang": ["O 3.53 -1.60 -1.67", "O 0.32 -1.90 -1.87", "O -2.99 -1.75 -1.63", "Zn -2.76 1.58 -1.59", "Zn 0.22 1.71 -1.65", "Zn 3.41 1.53 -1.70", "Zn -1.34 -0.96 -2.65", "Zn 1.82 -0.91 -2.74", "O -1.28 0.97 -2.81", "O 1.82 1.02 -2.77", "Zn -4.59 -1.00 -2.52"]}, "heaped": {"shape": "three-dimensional", "raised_atoms": 1, "distances_between_neighbours_ang": [2.47, 2.5, 2.54, 2.54, 2.65], "each_atom's_nearest_in_the_slab_ang": ["O 2.10", "O 2.16, Zn 2.42", "O 2.15", "Zn 3.47"], "heights_over_the_clean_slab's_highest_atom_but_H_ang": [1.61, 1.76, 1.64, 3.42], "largest_move_of_a_slab_atom_but_H_ang": 0.62, "bader_charge_e": -0.05, "atoms'_Hirshfeld_moments_muB": [0.5, 0.4, 0.8, 0.2], "moment_of_the_cell_muB": 2.0, "highest_filled_and_lowest_empty_level_on_the_mesh_from_the_vacuum_eV": [-5.01, -4.3], "binding_within_the_cluster_lifted_off_and_frozen_eV": 10.78, "binding_of_that_frozen_cluster_to_the_slab_eV": 6.55, "distance_to_its_periodic_image_ang": 7.8, "atoms_from_its_middle_ang": ["Pt 1.43 -1.12 -0.50", "Pt -0.68 1.75 -0.34", "Pt -1.10 -0.86 -0.47", "Pt 0.35 0.23 1.31"], "nearest_slab_atoms_ang": ["O 1.77 -2.38 -2.14", "O -1.56 -2.23 -2.06", "O -1.46 2.85 -2.03", "Zn -1.55 0.83 -2.40", "Zn 1.51 0.99 -1.87", "Zn 0.14 -1.59 -2.99", "Zn 3.38 -1.59 -2.95", "O 1.72 2.88 -2.13", "Zn 0.13 3.44 -2.97", "O 0.12 0.32 -3.25", "Zn -3.22 -1.65 -2.97"]}, "reacted": {"shape": "three-dimensional", "distances_between_neighbours_ang": [2.44, 2.51, 2.52, 2.53], "each_atom's_nearest_in_the_slab_ang": ["O 2.00", "Zn 3.19, Zn 3.54", "O 2.06", "O 2.10"], "heights_over_the_clean_slab's_highest_atom_but_H_ang": [1.52, 2.98, 1.56, 1.58], "slab_bonds_parted": {"O–Zn": 1}, "largest_move_of_a_slab_atom_but_H_ang": 0.94, "bader_charge_e": -0.08, "atoms'_Hirshfeld_moments_muB": [0.4, 0.4, 0.5, 0.5], "moment_of_the_cell_muB": 2.0, "highest_filled_and_lowest_empty_level_on_the_mesh_from_the_vacuum_eV": [-5.25, -4.91], "distance_to_its_periodic_image_ang": 6.7, "atoms_from_its_middle_ang": ["Pt -0.60 2.21 -0.39", "Pt 0.03 0.36 1.07", "Pt -0.96 -1.49 -0.35", "Pt 1.53 -1.08 -0.33"], "nearest_slab_atoms_ang": ["O -1.13 3.68 -1.62", "O -1.20 -2.79 -1.93", "O 2.15 -2.42 -1.81", "Zn -1.14 0.44 -1.90", "Zn 1.93 0.82 -1.88", "Zn 0.44 -1.88 -2.78", "Zn 0.54 3.37 -2.76", "Zn -2.78 -1.91 -2.77", "O 0.43 0.07 -3.02", "O 2.10 2.69 -1.97", "Zn 3.76 -1.76 -2.76", "Zn -2.78 3.36 -2.72"]}}, "states_in_HSE06+D3(BJ)": {"flat": {"moment_of_the_cell_muB": 0.0, "highest_filled_and_lowest_empty_level_on_the_mesh_from_the_vacuum_eV": [-5.72, -4.05]}, "heaped": {"moment_of_the_cell_muB": 2.0, "highest_filled_and_lowest_empty_level_on_the_mesh_from_the_vacuum_eV": [-5.31, -3.78]}, "clean slab": {"band_edges_from_the_vacuum_on_a_2x2_mesh_through_Gamma_eV": [-6.7, -4.17]}, "D3's_part_of_heaped_less_flat_which_can_jump_with_coordination_eV": 0.16}, "lone_adatom": {"binding_against_the_free_atom_eV": {"r²SCAN+rVV10": 3.09, "PBEsol": 3.16, "rev-vdW-DF2": 3.02, "HSE06+D3(BJ)": 2.78}, "in_r²SCAN+rVV10": {"each_atom's_nearest_in_the_slab_ang": ["O 1.94"], "heights_over_the_clean_slab's_highest_atom_but_H_ang": [1.5], "largest_move_of_a_slab_atom_but_H_ang": 0.47, "bader_charge_e": -0.06, "atoms'_Hirshfeld_moments_muB": [0.0], "moment_of_the_cell_muB": 0.0, "highest_filled_and_lowest_empty_level_on_the_mesh_from_the_vacuum_eV": [-5.67, -4.11]}}, "free_atom's_unpaired_electrons": {"r²SCAN+rVV10": 2.0, "PBEsol": 2.0, "rev-vdW-DF2": 2.0, "HSE06+D3(BJ)": 2.0}, "bulk_metal_cohesive_energy_eV": {"r²SCAN+rVV10": 6.11, "PBEsol": 6.41, "rev-vdW-DF2": 5.9}, "clean_slab_in_r²SCAN+rVV10": {"band_edges_from_the_vacuum_on_a_2x2_mesh_through_Gamma_eV": [-5.91, -4.65]}, "other_runs": "Those of the lone adatom, the clean slab and the other references are in this pair's record of two atoms, and each smaller cluster's in its own.", "notes_on_the_results": {"doubts": ["The lone adatom is only metastable. A separate search found one that stretches or opens a bond of the surface, and is more strongly bound by 0.49 eV in r²SCAN+rVV10 (14% of its binding).", "With 3 and 4 Pt a reacted structure lies lower in r²SCAN+rVV10, so the intact ones that the energies use are only metastable.", "The program questioned the state or energy of the free atom in PBEsol (fractionally_occupied_shell) and the free atom in rev-vdW-DF2 (fractionally_occupied_shell)."]}, "run_times": ["relaxations with a learned potential, and not DFT, 5 runs (132 atoms): 1 to 21 s each on one shared H100.", "search for a cluster's structures on the learned potential PET-MAD-S v1.6.0 (132 atoms): 1,082 s on 8 vCPUs (AMD EPYC).", "search for a cluster's structures on the learned potential PET-OMat-S v1.0.0 (132 atoms): 739 s on 8 vCPUs (AMD EPYC).", "r²SCAN+rVV10 points of a first look at a cluster, in the DFT code, 13 runs (132 atoms): 153 to 819 s each on 8 vCPUs (AMD EPYC, AMD EPYC 9755, Intel Xeon).", "r²SCAN+rVV10 points of a first look at a cluster (first steps chosen on PET-MAD-S v1.6.0, corrected to them), in the DFT code, 5 runs (132 atoms): 184 to 891 s each on 8 vCPUs (AMD EPYC, Intel Xeon).", "r²SCAN+rVV10 points of a first look at a cluster (first steps chosen on PET-OMat-S v1.0.0, corrected to them), in the DFT code, 7 runs (132 atoms): 219 to 483 s each on 8 vCPUs (AMD EPYC, AMD EPYC 9755, Intel Xeon).", "r²SCAN+rVV10 points that relax a cluster (first steps chosen on PET-MAD-S v1.6.0, corrected to them), in the DFT code, 2 runs (132 atoms): 95 to 242 s each on 8 vCPUs (AMD EPYC 9755, Intel Xeon).", "r²SCAN+rVV10 points that relax a cluster, in the DFT code, 2 runs (132 atoms): 83 to 132 s each on 8 vCPUs (AMD EPYC 9755, Intel Xeon).", "r²SCAN+rVV10 points that relax a cluster (first steps chosen on PET-OMat-S v1.0.0, corrected to them), in the DFT code, 3 runs (132 atoms): 1,112 to 2,055 s each on 8 vCPUs (Intel Xeon).", "r²SCAN+rVV10 points that relax a cluster, with the search for lower states (first steps chosen on PET-MAD-S v1.6.0, corrected to them), in the DFT code, 2 runs (132 atoms): 1,064 to 2,528 s each on 16 vCPUs (Intel Xeon).", "r²SCAN+rVV10 points that relax a cluster, with the search for lower states, in the DFT code (132 atoms): 1,114 s on 16 vCPUs (AMD EPYC).", "r²SCAN+rVV10 points that relax a cluster, with the search for lower states (first steps chosen on PET-OMat-S v1.0.0, corrected to them), in the DFT code (132 atoms): 1,163 s on 16 vCPUs (AMD EPYC).", "PBEsol points that relax a cluster, with the search for lower states (first steps chosen on PET-MAD-S v1.6.0, corrected to them), in the DFT code, 2 runs (132 atoms): 488 to 535 s each on 16 vCPUs (AMD EPYC 9755).", "rev-vdW-DF2 points that relax a cluster, with the search for lower states (first steps chosen on PET-MAD-S v1.6.0, corrected to them), in the DFT code, 2 runs (132 atoms): 473 to 512 s each on 16 vCPUs (Intel Xeon, Intel Xeon 6975P-C).", "HSE06+D3(BJ) single point of a cluster on its slab, with the search for lower states, in the DFT code, 2 runs (132 atoms): 3,016 to 4,337 s each on 32 vCPUs (AMD EPYC, Intel Xeon).", "r²SCAN+rVV10 single points of a cluster lifted off its slab, with the search for lower states, in the DFT code, 2 runs (4 atoms): 570 to 664 s each on 8 vCPUs (AMD EPYC 9755)."]}